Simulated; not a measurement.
{"material": "Fm-3m ZrO₂(111) on P6₃mc AlN(0001)A", "family": "junctions of semiconductors and insulators", "design": {"substrate": "AlN", "film": "ZrO2 Fm-3m", "fit": 1}, "method": "One abrupt interface between two stoichiometric slabs in vacuum, at 0 K, with the film strained to the substrate. Indices are on the axes of each space group's standard setting. Each crystal was relaxed beforehand in r²SCAN+rVV10 in VASP. The learned potential PET-MAD ranked its faces and endings, and with D3 chose the arrangement, and but for magnetic metals and some other magnets set the film's thinning and inner displacements and each slab's far face, which DFT holds as they are. r²SCAN+rVV10 in our DFT code (PAW, 480 eV, dipole correction) relaxed up to 6 Å on each side of the interface, and the same atoms of each slab alone, for up to three pairs of endings. The values are those of the pair with the highest work of separation less the cost of its two cuts, which is the potential's less what the bare slabs gain in DFT. Band edges are those of the unstrained bulk crystals in HSE06, plus any spin–orbit shift from r²SCAN in VASP, lined up by the atoms' potentials in each slab's middle, and followed to the interface along any field there.", "check_against_measurements": {"summary": "The valence offsets were compared with published measurements on 103 pairs, whatever face was measured, and the conduction offsets on 40, many of them derived from measured gaps. They were 0.91 and 0.93 eV off (root mean square). Half of the valence offsets were within 0.38 eV, but 19 missed by over 1 eV, and the worst by 3.9 eV. Sorted afterwards, those with a face that is said to be made neutral by a partly filled plane, or with a warning of a field, did no better than predicting no change, and those with a gap of over 6 eV were about 1.2 eV off. The work and the dipole are unchecked. About a fifth of the library was added after this comparison: most of its magnets, ordered alloys and semimetals, every crystal of over 24 atoms, and those with Pr, Nd or a noble gas.", "properties": {"valence offset": {"bar": "missed, with a mean error in a change of 0.92 eV, against a bar of 0.35 and 1.76 for predicting no change", "least_change_taken_as_resolved": "0.95 eV"}, "conduction offset": {"bar": "missed, with a mean error in a change of 0.70 eV, against a bar of 0.35 and 1.42 for predicting no change", "least_change_taken_as_resolved": "0.95 eV"}}}, "known_limit": "Our DFT code often warns that a k-mesh, which is shifted off Γ, lacks the crystal's symmetry. For 107 bulk crystals with that warning, the HSE06 gaps were within 0.1 eV of VASP's. Its effect on the slabs is untested.", "warnings": ["Nothing tests how far the two crystals would react in time, or whether this interface could be grown. Other faces, endings or oxygen contents can give very different values."], "caution": "Some of these results are doubtful; see the notes after them.", "substrate": {"formula": "AlN", "space_group": "P6_3mc", "lattice_lengths_A": [3.102, 3.102, 4.972], "face": "(0001)A", "cells_in_the_ending": 4, "outer_planes_before_relaxing": "N, Al₄ at 1.9 Å, N₄ at 2.5 Å", "on_the_relaxed_bare_face": "each element's outermost atom lies at a depth of 0.0 Å for N and 1.1 Å for Al", "hse06_gap_eV": 5.64, "r2scan_rvv10_gap_without_spin_orbit_coupling_eV": 4.88, "spin_orbit_coupling_included": false, "bare_ionisation_energy_eV": 8.2, "bare_electron_affinity_eV": 2.55}, "film": {"formula": "ZrO2", "space_group": "Fm-3m", "lattice_lengths_A": [5.081, 5.081, 5.081], "face": "(111)", "cells_in_the_ending": 1, "outer_planes_before_relaxing": "O, Zr at 0.7 Å, O at 1.5 Å, O at 2.9 Å", "on_the_relaxed_bare_face": "each element's outermost atom lies at a depth of 0.0 Å for O and 0.8 Å for Zr", "note": "The lattice lengths are the unstrained crystal's, and the bare levels the strained film's.", "hse06_gap_eV": 5.0, "r2scan_rvv10_gap_without_spin_orbit_coupling_eV": 3.89, "spin_orbit_coupling_included": true, "bare_ionisation_energy_eV": 7.9, "bare_electron_affinity_eV": 2.9}, "fit": "3 cells of ZrO₂(111) on 4 of AlN(0001)A, with [11-2] along [11-20], in 33.3 Å² and 135 atoms; the film is strained by −0.3% and −0.3% in the plane and +0.5% along its normal", "values": {"valence_offset_eV": -0.89, "conduction_offset_eV": -1.54, "work_of_separation_J_per_m2": 3.11, "shortest_distance_across_A": 1.71, "interface_dipole_eV": -1.2, "alignment": "staggered (type II), with the lower conduction edge in ZrO₂ and the higher valence edge in AlN"}, "standard_errors": {"valence_offset_eV": 0.17, "conduction_offset_eV": 0.17, "interface_dipole_eV": 0.17}, "definitions": {"valence_offset_eV": "The film's valence edge less the substrate's.", "conduction_offset_eV": "The film's conduction edge less the substrate's.", "work_of_separation_J_per_m2": "The energy to part the interface into two relaxed slabs, with the film still strained.", "shortest_distance_across_A": "The shortest distance between an atom of the substrate and one of the film.", "interface_dipole_eV": "How far joining raises the film's levels against the substrate's, from where a common vacuum level puts them.", "standard_errors": "Rough allowances for tied endings, a field in a slab, charge in r²SCAN's bands or a semimetal's gap on the k-mesh. They aren't statistical, and leave out the method's own error."}, "search": ["the learned potential PET-MAD, with D3's dispersion, relaxed 32 placings of 2 pairs of endings, and has a work of separation of 3.28 J/m² for this one", "AlN(0001)A is made neutral by a partly filled outer plane, and ends, before relaxing and in 4 cells of its face, in N, Al₄ at 1.9 Å, N₄ at 2.5 Å", "ZrO₂ ends, before relaxing and in one cell of its face, in O, Zr at 0.7 Å, O at 1.5 Å, O at 2.9 Å"], "other_endings": ["in the same DFT with AlN ending in Al₃, N₄ at 0.6 Å, Al₄ at 2.5 Å, which ranks 0.13 J/m² behind: valence offset +0.11 eV, conduction offset −0.54 eV, dipole +2.19 eV and work of separation 2.70 J/m², with a bare ionisation energy of 5.82 eV for AlN and O–Al nearest across (its joined cell's furthest atom, of Zr, moved 2.02 Å; less sure, for a field in a slab, next to no gap in the joined cell, states deep in a bare slab's gap, a rearranged joined cell and the start of a reaction or of mixing)"], "bonding": "shortest distance across 1.71 Å (O–Al, the film's atom first); contacts within 1.17 times their covalent radii and 0.7 Å of both atoms' shortest: O–Al 9.0 per nm² at 1.71–1.79 Å, Zr–N 9.0 per nm² at 2.11–2.38 Å", "structure": {"cell_A": [[6.203, 0.0, 0.0], [-3.102, 5.372, 0.0], [0.0, 0.0, 56.0]], "symbols": "N N N Al Al Al Al N N N N Al Al Al Al N N N N Al Al Al Al N N N N Al Al Al Al N N N N Al Al Al Al N N N N Al Al Al Al N N N N Al Al Al Al N N N N Al Al Al Al N N N N Al Al Al Al N O Zr O O Zr O O Zr O O Zr O O Zr O O Zr O O Zr O O Zr O O Zr O O Zr O O Zr O O Zr O O Zr O O Zr O O Zr O O Zr O O Zr O O Zr O O Zr O O Zr O O Zr O", "substrate_atoms": 72, "positions_from_the_learned_potential_A": [[3.12, 3.59, 7.04], [1.55, 0.87, 7.04], [-0.03, 3.59, 7.04], [1.55, 4.23, 7.57], [2.89, 1.91, 7.57], [-1.55, 4.48, 7.49], [0.21, 1.91, 7.57], [1.55, 4.5, 9.43], [3.12, 1.78, 9.43], [-1.55, 4.48, 9.46], [-0.02, 1.78, 9.43], [4.65, 0.89, 10.03], [3.13, 3.59, 10.0], [1.55, 0.87, 10.0], [-0.03, 3.59, 10.0], [4.65, 0.9, 11.9], [3.1, 3.58, 11.9], [1.55, 0.9, 11.9], [0.0, 3.58, 11.9], [1.55, 4.48, 12.49], [3.1, 1.79, 12.49], [-1.55, 4.48, 12.49], [0.0, 1.79, 12.49], [1.55, 4.48, 14.39], [3.1, 1.79, 14.39], [-1.55, 4.48, 14.39], [0.0, 1.79, 14.39], [4.65, 0.9, 14.97], [3.1, 3.58, 14.97], [1.55, 0.9, 14.97], [0.0, 3.58, 14.97], [4.65, 0.9, 16.87], [3.1, 3.58, 16.87], [1.55, 0.9, 16.87], [0.0, 3.58, 16.87], [1.55, 4.48, 17.46], [3.1, 1.79, 17.46], [-1.55, 4.48, 17.46], [0.0, 1.79, 17.46], [1.55, 4.48, 19.36], [3.1, 1.79, 19.36], [-1.55, 4.48, 19.36], [0.0, 1.79, 19.36], [4.65, 0.9, 19.95], [3.1, 3.58, 19.95], [1.55, 0.9, 19.95], [0.0, 3.58, 19.95], [4.65, 0.9, 21.84], [3.1, 3.58, 21.84], [1.55, 0.9, 21.84], [0.0, 3.58, 21.84], [1.55, 4.48, 22.43], [3.1, 1.79, 22.43], [-1.55, 4.48, 22.43], [0.0, 1.79, 22.43], [1.56, 4.48, 24.32], [3.11, 1.77, 24.32], [-1.55, 4.48, 24.34], [-0.01, 1.8, 24.31], [4.66, 0.89, 24.95], [3.1, 3.56, 24.9], [1.53, 0.92, 24.92], [0.01, 3.58, 24.92], [4.67, 0.89, 26.86], [3.11, 3.52, 26.77], [1.5, 0.95, 26.79], [0.02, 3.61, 26.81], [1.6, 4.45, 27.42], [3.09, 1.74, 27.42], [-1.57, 4.5, 27.27], [-0.03, 1.85, 27.51], [-0.19, 2.11, 29.46], [0.74, 4.09, 48.96], [4.87, 0.5, 48.16], [2.81, 0.5, 47.42], [4.88, 0.5, 46.01], [2.8, 0.5, 45.26], [0.74, 4.08, 44.52], [2.81, 0.5, 43.05], [0.74, 4.08, 42.31], [4.87, 0.5, 41.57], [0.74, 4.08, 40.11], [4.88, 0.5, 39.37], [2.81, 0.5, 38.63], [4.87, 0.5, 37.16], [2.81, 0.5, 36.42], [0.74, 4.08, 35.68], [2.84, 0.52, 34.2], [0.74, 4.08, 33.5], [4.92, 0.54, 32.67], [0.71, 4.12, 31.32], [4.93, 0.6, 30.45], [3.04, 1.48, 29.19], [0.74, 0.5, 48.96], [1.77, 2.29, 48.16], [-0.29, 2.29, 47.42], [1.77, 2.29, 46.01], [-0.3, 2.29, 45.26], [0.74, 0.5, 44.52], [-0.29, 2.29, 43.05], [0.74, 0.5, 42.31], [1.77, 2.29, 41.57], [0.74, 0.5, 40.11], [1.77, 2.29, 39.37], [-0.29, 2.29, 38.63], [1.77, 2.29, 37.16], [-0.29, 2.29, 36.42], [0.74, 0.5, 35.68], [-0.29, 2.28, 34.23], [0.74, 0.5, 33.45], [1.73, 2.27, 32.68], [0.8, 0.39, 31.22], [1.65, 2.28, 30.47], [-1.67, 4.61, 28.98], [3.84, 2.29, 48.96], [-1.33, 4.08, 48.16], [2.81, 4.08, 47.42], [-1.33, 4.08, 46.01], [2.8, 4.08, 45.26], [3.84, 2.29, 44.52], [2.81, 4.08, 43.05], [3.84, 2.29, 42.31], [-1.33, 4.08, 41.57], [3.84, 2.29, 40.11], [-1.33, 4.08, 39.37], [2.81, 4.08, 38.63], [-1.33, 4.08, 37.16], [2.81, 4.08, 36.42], [3.84, 2.29, 35.68], [2.77, 4.07, 34.2], [3.84, 2.29, 33.5], [-1.33, 4.08, 32.86], [3.82, 2.34, 31.31], [-1.21, 3.87, 30.63], [1.81, 4.37, 29.19]], "relaxed_positions_A": [[3.12, 3.59, 7.04], [1.55, 0.87, 7.04], [-0.03, 3.59, 7.04], [1.55, 4.23, 7.57], [2.89, 1.91, 7.57], [-1.55, 4.48, 7.49], [0.21, 1.91, 7.57], [1.55, 4.5, 9.43], [3.12, 1.78, 9.43], [-1.55, 4.48, 9.46], [-0.02, 1.78, 9.43], [4.65, 0.89, 10.03], [3.13, 3.59, 10.0], [1.55, 0.87, 10.0], [-0.03, 3.59, 10.0], [4.65, 0.9, 11.9], [3.1, 3.58, 11.9], [1.55, 0.9, 11.9], [0.0, 3.58, 11.9], [1.55, 4.48, 12.49], [3.1, 1.79, 12.49], [-1.55, 4.48, 12.49], [0.0, 1.79, 12.49], [1.55, 4.48, 14.39], [3.1, 1.79, 14.39], [-1.55, 4.48, 14.39], [0.0, 1.79, 14.39], [4.65, 0.9, 14.97], [3.1, 3.58, 14.97], [1.55, 0.9, 14.97], [0.0, 3.58, 14.97], [4.65, 0.9, 16.87], [3.1, 3.58, 16.87], [1.55, 0.9, 16.87], [0.0, 3.58, 16.87], [1.55, 4.48, 17.46], [3.1, 1.79, 17.46], [-1.55, 4.48, 17.46], [0.0, 1.79, 17.46], [1.55, 4.48, 19.36], [3.1, 1.79, 19.36], [-1.55, 4.48, 19.36], [0.0, 1.79, 19.36], [4.65, 0.9, 19.95], [3.1, 3.58, 19.95], [1.55, 0.9, 19.95], [0.0, 3.58, 19.95], [4.65, 0.9, 21.84], [3.1, 3.58, 21.84], [1.55, 0.9, 21.84], [0.0, 3.58, 21.84], [1.55, 4.48, 22.43], [3.1, 1.79, 22.43], [-1.55, 4.48, 22.43], [0.0, 1.79, 22.43], [1.56, 4.48, 24.32], [3.11, 1.78, 24.32], [-1.55, 4.48, 24.33], [-0.01, 1.8, 24.31], [4.66, 0.9, 24.95], [3.1, 3.56, 24.91], [1.53, 0.92, 24.92], [0.01, 3.58, 24.92], [4.67, 0.89, 26.86], [3.1, 3.53, 26.78], [1.5, 0.95, 26.8], [0.02, 3.61, 26.81], [1.6, 4.45, 27.42], [3.09, 1.74, 27.42], [-1.57, 4.5, 27.28], [-0.03, 1.85, 27.52], [-0.18, 2.1, 29.46], [0.75, 4.08, 48.99], [4.88, 0.49, 48.19], [2.82, 0.49, 47.45], [4.88, 0.49, 46.04], [2.81, 0.49, 45.29], [0.75, 4.07, 44.55], [2.81, 0.49, 43.09], [0.75, 4.08, 42.35], [4.88, 0.49, 41.61], [0.74, 4.07, 40.14], [4.88, 0.49, 39.4], [2.81, 0.49, 38.66], [4.88, 0.49, 37.19], [2.81, 0.49, 36.45], [0.74, 4.08, 35.71], [2.85, 0.52, 34.24], [0.75, 4.07, 33.52], [4.92, 0.53, 32.69], [0.71, 4.11, 31.33], [4.94, 0.6, 30.46], [3.02, 1.5, 29.2], [0.75, 0.49, 48.99], [1.78, 2.28, 48.19], [-0.29, 2.28, 47.45], [1.78, 2.28, 46.04], [-0.29, 2.28, 45.29], [0.75, 0.49, 44.55], [-0.29, 2.28, 43.09], [0.75, 0.49, 42.35], [1.78, 2.28, 41.61], [0.74, 0.49, 40.14], [1.78, 2.28, 39.4], [-0.29, 2.28, 38.66], [1.78, 2.28, 37.19], [-0.29, 2.28, 36.45], [0.74, 0.49, 35.71], [-0.28, 2.27, 34.26], [0.74, 0.49, 33.48], [1.73, 2.26, 32.7], [0.81, 0.38, 31.23], [1.66, 2.28, 30.48], [-1.67, 4.59, 28.98], [3.85, 2.28, 48.99], [-1.32, 4.07, 48.19], [2.82, 4.07, 47.45], [-1.32, 4.07, 46.04], [2.81, 4.07, 45.29], [3.85, 2.28, 44.55], [2.81, 4.07, 43.09], [3.85, 2.28, 42.35], [-1.32, 4.08, 41.61], [3.85, 2.28, 40.14], [-1.32, 4.08, 39.4], [2.81, 4.08, 38.66], [-1.32, 4.07, 37.19], [2.81, 4.08, 36.45], [3.85, 2.28, 35.71], [2.77, 4.06, 34.23], [3.85, 2.28, 33.52], [-1.32, 4.07, 32.88], [3.83, 2.34, 31.32], [-1.21, 3.89, 30.65], [1.8, 4.38, 29.19]], "largest_force_eV_per_A": 0.022}, "notes_on_the_results": {"warnings": ["The slab of AlN carries a field, by which its levels are put 1.13 eV higher at the interface than in its middle. The values are less sure for that.", "Alone, the slab of AlN has states deep in its gap, as a face that isn't fully reconstructed does. Its bare levels, the dipole and the work may therefore be far from a real surface's, and so may the line-up where the crystals hardly bond.", "The joined cell has next to no gap in r²SCAN, so the offsets depend on how the states there are filled.", "The joined cell has rearranged, moving an atom of O in ZrO₂ by 2.8 Å, and another search could end elsewhere.", "The crystals have begun to react or mix, and the values include that. These atoms have lost at least half of their shortest bonds to their own crystal, and are bonded to the other: 1 O of ZrO₂ (from Zr to Al).", "Alone, the slab of AlN has rearranged, moving an atom of N by 1.9 Å. Its bare levels are that slab's, and the work is measured against it."]}, "run_times": ["structure search with the learned potential PET-MAD and D3 (135 atoms): 347 s on 16 vCPUs (AMD EPYC).", "r²SCAN+rVV10 potentials and edges of a bulk crystal in our DFT code, 2 runs (3 to 4 atoms): 3 to 4 s each on 16 vCPUs (AMD EPYC).", "HSE06 band edges of a bulk crystal in our DFT code, 2 runs (3 to 4 atoms): 7 to 8 s each on 16 vCPUs (Intel Xeon).", "r²SCAN+rVV10 relaxation of a slab in our DFT code, 5 runs (63 to 135 atoms): 47 to 261 s each on 16 vCPUs (AMD EPYC, Intel Xeon).", "r²SCAN+rVV10 single point of a slab in our DFT code, 5 runs (63 to 135 atoms): 17 to 126 s each on 16 vCPUs (AMD EPYC, Intel Xeon)."]}